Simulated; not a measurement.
{"series": "Adsorption of H2O on GaN(0001), beyond DFT", "what_changes": "how the surface is ended", "about": "These values are gathered from the members' own records, and the series may have further members that aren't given here. A pair of members is compared in the methods that have both. The methods disagree on it if two put it in opposite orders, each by more than any stated margin, and it's otherwise too close to tell if one is within that margin. Signs are counted likewise. A percentage is null where the mean size is within the margin. Agreement between methods doesn't show that they're right.", "quantities": [{"quantity": "adsorption energy, in eV", "methods_and_checks": ["Plane-wave PAW DFT, with one adsorbate in a periodic slab's cell. A learned potential proposed the poses, r²SCAN+rVV10 relaxed the best, and the other functionals took its lowest structure, which they relaxed again on metals and left as it was elsewhere, so another form may be lower in them. Each value is for the lowest structure found in which the adsorbate stays whole, counted from the clean slab and the free adsorbate, and is negative for binding. A member that reacted in every start, or in effect in its lowest structure, is missing. Reactions weren't searched for and no barrier was calculated, so a member with no remark on a lower product may be only metastable too. Members can also differ in their cell, as each one's coverage shows, and unlike surfaces in their slab's thickness and in how fully they're ended. The methods beyond DFT are single points on r²SCAN+rVV10's structures. The RPA takes the whole slab and PBEsol's orbitals, and rSE adds renormalised single excitations. A CCSD(T)-corrected value is RPA+rSE's on the slab, or failing that r²SCAN+rVV10's, plus CCSD(T)'s difference from it on a capped cluster."], "members": [{"member": "GaN(0001), with NH₂ on three in four of the top Ga atoms and NH₃ on the rest", "note": "1.0 per nm²; hydrogen-bonded; in r²SCAN+rVV10 its class is unchecked against measurements; in RPA+rSE its class is unchecked against measurements", "RPA+rSE": -0.32, "RPA": -0.23, "r²SCAN+rVV10": -0.37, "rev-vdW-DF2": -0.31, "RPBE-D3": -0.31, "HSE06-D3": -0.34, "ωB97M-V": -0.32}, {"member": "GaN(0001), with OH on three in four of the top Ga atoms and H₂O on the rest", "note": "1.0 per nm²; hydrogen-bonded, with 1 O–H bond of the slab opened; counted from a metastable form of the clean slab; in r²SCAN+rVV10 its class is unchecked against measurements; in RPA+rSE its class is unchecked against measurements", "RPA+rSE": -0.71, "RPA": -0.54, "r²SCAN+rVV10": -0.82, "rev-vdW-DF2": -0.75, "RPBE-D3": -0.65, "HSE06-D3": -0.77, "ωB97M-V": -0.63}], "agreement": {"margin": 0.05, "all methods": {"on_each_member's_sign": {"agree": 2, "disagree": 0}, "on_each_pair's_order": {"agree": 1, "disagree": 0}}, "RPA against RPA+rSE": {"on_each_member's_sign": {"agree": 2, "disagree": 0}, "on_each_pair's_order": {"agree": 1, "disagree": 0}, "mean_difference": 0.13, "mean_absolute_difference_as_percent_of_the_mean_size": 25.2, "mean_absolute_difference_in_changes_between_members_as_percent_of_their_mean_size": 20.5}, "r²SCAN+rVV10 against RPA+rSE": {"on_each_member's_sign": {"agree": 2, "disagree": 0}, "on_each_pair's_order": {"agree": 1, "disagree": 0}, "mean_difference": -0.08, "mean_absolute_difference_as_percent_of_the_mean_size": 15.5, "mean_absolute_difference_in_changes_between_members_as_percent_of_their_mean_size": 15.4}, "rev-vdW-DF2 against RPA+rSE": {"on_each_member's_sign": {"agree": 2, "disagree": 0}, "on_each_pair's_order": {"agree": 1, "disagree": 0}, "mean_difference": -0.015, "mean_absolute_difference_as_percent_of_the_mean_size": 4.9, "mean_absolute_difference_in_changes_between_members_as_percent_of_their_mean_size": 12.8}, "RPBE-D3 against RPA+rSE": {"on_each_member's_sign": {"agree": 2, "disagree": 0}, "on_each_pair's_order": {"agree": 1, "disagree": 0}, "mean_difference": 0.035, "mean_absolute_difference_as_percent_of_the_mean_size": 6.8, "mean_absolute_difference_in_changes_between_members_as_percent_of_their_mean_size": 12.8}, "HSE06-D3 against RPA+rSE": {"on_each_member's_sign": {"agree": 2, "disagree": 0}, "on_each_pair's_order": {"agree": 1, "disagree": 0}, "mean_difference": -0.04, "mean_absolute_difference_as_percent_of_the_mean_size": 7.8, "mean_absolute_difference_in_changes_between_members_as_percent_of_their_mean_size": 10.3}, "ωB97M-V against RPA+rSE": {"on_each_member's_sign": {"agree": 2, "disagree": 0}, "on_each_pair's_order": {"agree": 1, "disagree": 0}, "mean_difference": 0.04, "mean_absolute_difference_as_percent_of_the_mean_size": 7.8, "mean_absolute_difference_in_changes_between_members_as_percent_of_their_mean_size": 20.5}}}]}